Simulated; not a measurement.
{"material": "amorphous As₃₃Si₁₆Ge₅Te₄₆", "family": "chalcogenide glasses", "design": {"Ge": 5, "As": 33, "Sb": 0, "Si": 16, "Ga": 0, "chalcogens": {"Te": 100}}, "nominal_atomic_percent": {"As": 33, "Si": 16, "Ge": 5, "Te": 46.0}, "method": "One small cell of this glass, which a learned potential quenched from the melt. r²SCAN-D3 in the DFT code relaxed the atoms without spin, in a cell whose volume the potential had set, and HSE06 was run on the result. A gap lies between a cell's highest filled and lowest empty levels at Γ. The gap without tail states leaves about four orbitals per hundred atoms out of each band. The formation energy is from the elements' crystals, with no correction. The quench is many orders of magnitude faster than any real melt's, and the glass has no hydrogen or pores, so a deposited film may be denser or lighter. This composition may crystallise or unmix when it is really melted. In tests r²SCAN-D3 lowered the potential's resting cells by 20 to 75 meV/atom, so the potential's structures are approximate.", "check_against_measurements": "None of these values has been checked against measurements.", "atoms_in_the_cell": {"As": 26, "Ge": 4, "Si": 13, "Te": 36}, "shows_crystalline_order": false, "formation_energy_ev_per_atom": 0.063, "r2scan_gap_ev": 0.561, "r2scan_gap_without_tail_states_ev": 1.132, "hse06_gap_ev": 0.79, "hse06_gap_without_tail_states_ev": 1.502, "relaxation": {"converged": true, "steps": 13, "energy_change_ev": -1.544, "largest_force_left_ev_per_angstrom": 0.033}, "structure_from_the_learned_potential": {"cubic_cell_side_angstrom": 13.625, "positions_angstrom": {"As": [[12.404, 1.048, 9.756], [10.584, 7.264, 10.184], [3.586, 5.343, 1.138], [12.166, 3.715, 4.318], [6.045, 12.576, 9.326], [13.015, 5.138, 1.539], [9.911, 4.662, 3.701], [4.299, 6.217, 4.606], [10.173, 12.733, 1.848], [9.199, 10.457, 8.159], [6.669, 0.433, 6.666], [10.13, 13.319, 7.114], [0.262, 12.97, 3.695], [1.972, 3.647, 11.84], [6.279, 4.975, 5.395], [11.875, 7.794, 6.502], [5.85, 7.767, 3.471], [11.45, 10.8, 9.205], [12.282, 12.02, 7.205], [11.464, 13.435, 3.871], [10.251, 9.14, 11.78], [3.805, 9.848, 10.383], [9.985, 0.987, 9.206], [2.424, 0.039, 11.994], [13.26, 2.151, 7.69], [13.204, 1.613, 0.791]], "Ge": [[2.351, 7.436, 1.727], [2.882, 10.355, 5.046], [7.869, 1.524, 4.442], [6.835, 13.321, 3.064]], "Si": [[10.752, 5.889, 1.838], [7.896, 9.529, 11.33], [4.37, 0.36, 6.015], [8.007, 11.42, 9.983], [4.953, 3.85, 7.014], [9.285, 8.123, 0.091], [4.054, 7.408, 6.654], [2.959, 1.99, 13.279], [11.82, 1.897, 2.788], [12.068, 8.527, 8.798], [8.948, 8.087, 8.668], [0.094, 12.955, 1.321], [4.641, 10.899, 8.376]], "Te": [[4.298, 12.947, 3.722], [0.435, 10.39, 3.774], [3.775, 5.526, 12.151], [12.064, 3.383, 10.937], [4.827, 12.001, 11.643], [13.242, 6.407, 12.805], [6.828, 7.666, 9.981], [2.747, 2.042, 9.926], [1.845, 2.235, 1.927], [2.813, 12.407, 7.382], [1.747, 8.35, 6.599], [9.474, 2.62, 2.065], [6.623, 2.488, 8.289], [5.974, 3.137, 3.598], [7.098, 9.448, 0.064], [3.037, 2.513, 6.056], [1.304, 10.621, 10.194], [11.94, 11.354, 0.503], [13.203, 4.603, 8.75], [0.465, 6.693, 3.379], [9.366, 13.082, 11.286], [5.456, 2.473, 13.479], [0.718, 7.889, 9.715], [3.994, 9.365, 2.497], [1.067, 8.652, 13.476], [2.255, 11.95, 0.53], [6.055, 6.173, 1.399], [8.427, 11.274, 3.256], [10.501, 8.354, 2.297], [9.327, 5.629, 13.385], [6.657, 0.084, 0.468], [10.975, 2.322, 6.375], [9.365, 6.888, 6.503], [11.341, 10.209, 5.472], [5.703, 9.405, 6.603], [4.041, 5.67, 8.519]]}}, "structure_relaxed_by_dft": {"cubic_cell_side_angstrom": 13.625, "positions_angstrom": {"As": [[12.537, 0.979, 9.674], [10.39, 7.316, 10.237], [3.431, 5.491, 1.029], [12.154, 3.661, 4.352], [5.885, 12.641, 9.383], [13.122, 5.014, 1.29], [9.952, 4.445, 3.462], [4.5, 6.175, 4.495], [9.994, 12.744, 2.116], [9.154, 10.719, 8.348], [6.607, 0.392, 6.731], [9.944, 13.143, 7.243], [0.15, 12.785, 3.808], [2.166, 3.527, 11.762], [6.5, 4.965, 5.225], [11.648, 7.799, 6.573], [5.913, 7.753, 3.278], [11.453, 10.856, 9.271], [12.104, 11.882, 7.127], [11.419, 13.441, 4.033], [10.285, 9.202, 11.819], [3.494, 9.872, 10.162], [10.128, 1.049, 9.157], [2.485, 0.019, 11.617], [13.239, 2.338, 7.701], [13.417, 1.481, 0.931]], "Ge": [[2.238, 7.613, 1.567], [2.677, 10.298, 4.926], [7.903, 1.446, 4.657], [6.811, 13.377, 3.162]], "Si": [[10.917, 5.791, 1.75], [7.968, 9.732, 11.54], [4.323, 0.398, 6.04], [7.897, 11.626, 10.188], [5.186, 3.908, 6.869], [9.411, 8.189, 0.179], [4.169, 7.44, 6.503], [3.185, 1.808, 13.105], [11.924, 1.808, 2.816], [11.886, 8.523, 8.865], [8.744, 8.254, 8.809], [0.015, 12.799, 1.467], [4.486, 11.021, 8.296]], "Te": [[4.342, 12.873, 3.812], [0.188, 10.198, 3.898], [4.015, 5.446, 12.093], [12.48, 3.137, 11.296], [4.51, 11.818, 11.685], [13.363, 6.394, 12.69], [6.672, 7.995, 10.209], [2.885, 1.936, 9.81], [2.26, 1.851, 1.826], [2.702, 12.616, 7.441], [1.809, 8.16, 6.281], [9.74, 2.485, 1.695], [6.707, 2.488, 8.265], [6.236, 3.12, 3.435], [7.396, 9.761, 0.342], [3.178, 2.66, 5.971], [1.025, 10.712, 10.07], [11.682, 11.49, 0.576], [13.351, 4.607, 9.119], [0.57, 6.428, 3.262], [9.213, 13.432, 11.312], [5.665, 2.264, 13.287], [0.532, 7.951, 9.779], [4.0, 9.373, 2.464], [1.07, 9.055, 13.386], [2.133, 11.71, 0.619], [5.936, 6.227, 1.147], [8.293, 11.208, 3.519], [10.796, 8.259, 2.275], [9.257, 5.681, 13.463], [6.576, 13.405, 0.506], [10.904, 2.634, 6.463], [9.11, 7.005, 6.662], [10.817, 10.115, 5.653], [5.656, 9.557, 6.54], [4.433, 5.765, 8.408]]}}, "run_times": ["a learned potential's quench at 0.5 K/ps in LAMMPS, 4 melts to a run, 4 runs (400 atoms): 4,919 to 5,106 s each on 4 vCPUs (AMD EPYC).", "a learned potential's quench of 6 small cells in LAMMPS (80 atoms): 270 s on 4 vCPUs (Intel Xeon).", "r²SCAN-D3 relaxation, 6 runs (78 to 80 atoms): 115 to 344 s each on 16 vCPUs (AMD EPYC, Intel Xeon).", "r²SCAN-D3 single point, 6 runs (78 to 80 atoms): 9 to 27 s each on 16 vCPUs (AMD EPYC, Intel Xeon).", "HSE06 single point, 6 runs (78 to 80 atoms): 26 to 107 s each on 16 vCPUs (AMD EPYC, Intel Xeon)."]}